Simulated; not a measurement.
{"material": "P4₃2₁2 Cu₂S(102) on R3m InSe(0001)", "family": "junctions of semiconductors and insulators", "design": {"substrate": "InSe R3m", "film": "Cu2S", "fit": 1}, "method": "One abrupt interface between two stoichiometric slabs in vacuum, at 0 K, with the film strained to the substrate. Indices are on the axes of each space group's standard setting. Each crystal was relaxed beforehand in r²SCAN+rVV10 in VASP. The learned potential PET-MAD ranked its faces and endings, and with D3 chose the arrangement, and but for magnetic metals and some other magnets set the film's thinning and inner displacements and each slab's far face, which DFT holds as they are. r²SCAN+rVV10 in our DFT code (PAW, 480 eV, dipole correction) relaxed up to 6 Å on each side of the interface, and the same atoms of each slab alone, for up to three pairs of endings. The values are those of the pair with the highest work of separation less the cost of its two cuts, which is the potential's less what the bare slabs gain in DFT. Band edges are those of the unstrained bulk crystals in HSE06, plus any spin–orbit shift from r²SCAN in VASP, lined up by the atoms' potentials in each slab's middle, and followed to the interface along any field there.", "check_against_measurements": {"summary": "The valence offsets were compared with published measurements on 103 pairs, whatever face was measured, and the conduction offsets on 40, many of them derived from measured gaps. They were 0.91 and 0.93 eV off (root mean square). Half of the valence offsets were within 0.38 eV, but 19 missed by over 1 eV, and the worst by 3.9 eV. Sorted afterwards, those with a face that is said to be made neutral by a partly filled plane, or with a warning of a field, did no better than predicting no change, and those with a gap of over 6 eV were about 1.2 eV off. The work and the dipole are unchecked. About a fifth of the library was added after this comparison: most of its magnets, ordered alloys and semimetals, every crystal of over 24 atoms, and those with Pr, Nd or a noble gas.", "properties": {"valence offset": {"bar": "missed, with a mean error in a change of 0.92 eV, against a bar of 0.35 and 1.76 for predicting no change", "least_change_taken_as_resolved": "0.95 eV"}, "conduction offset": {"bar": "missed, with a mean error in a change of 0.70 eV, against a bar of 0.35 and 1.42 for predicting no change", "least_change_taken_as_resolved": "0.95 eV"}}}, "known_limit": "Our DFT code often warns that a k-mesh, which is shifted off Γ, lacks the crystal's symmetry. For 107 bulk crystals with that warning, the HSE06 gaps were within 0.1 eV of VASP's. Its effect on the slabs is untested.", "warnings": ["Nothing tests how far the two crystals would react in time, or whether this interface could be grown. Other faces, endings or oxygen contents can give very different values."], "caution": "Some of these results are doubtful; see the notes after them.", "substrate": {"formula": "InSe", "space_group": "R3m", "lattice_lengths_A": [4.022, 4.022, 25.297], "face": "(0001)", "cells_in_the_ending": 1, "outer_planes_before_relaxing": "Se, In at 1.3 Å", "on_the_relaxed_bare_face": "each element's outermost atom lies at a depth of 0.0 Å for Se and 1.3 Å for In", "hse06_gap_eV": 1.12, "r2scan_rvv10_gap_without_spin_orbit_coupling_eV": 0.8, "spin_orbit_coupling_included": true, "bare_ionisation_energy_eV": 5.68, "bare_electron_affinity_eV": 4.56}, "film": {"formula": "Cu2S", "space_group": "P4_32_12", "lattice_lengths_A": [3.968, 3.968, 11.116], "face": "(102)", "cells_in_the_ending": 1, "outer_planes_before_relaxing": "Cu₃, Cu₂S₄ at 1.1 Å, Cu₃ at 2.2 Å", "on_the_relaxed_bare_face": "each element's outermost atom lies at a depth of 0.0 Å for S and 0.0 Å for Cu", "note": "The lattice lengths are the unstrained crystal's, and the bare levels the strained film's.", "hse06_gap_eV": 1.32, "r2scan_rvv10_gap_without_spin_orbit_coupling_eV": 0.51, "spin_orbit_coupling_included": true, "bare_ionisation_energy_eV": 5.53, "bare_electron_affinity_eV": 4.21}, "fit": "1 cell of Cu₂S(102) on 4 of InSe(0001), with [010] along [1-210], in 56.0 Å² and 132 atoms; the film is strained by +2.0% and +1.4% in the plane and −2.6% along its normal", "values": {"valence_offset_eV": 0.77, "conduction_offset_eV": 0.96, "work_of_separation_J_per_m2": 0.5, "shortest_distance_across_A": 2.49, "interface_dipole_eV": 0.62, "alignment": "staggered (type II), with the lower conduction edge in InSe and the higher valence edge in Cu₂S"}, "standard_errors": {"valence_offset_eV": 0.2, "conduction_offset_eV": 0.2, "interface_dipole_eV": 0.2}, "definitions": {"valence_offset_eV": "The film's valence edge less the substrate's.", "conduction_offset_eV": "The film's conduction edge less the substrate's.", "work_of_separation_J_per_m2": "The energy to part the interface into two relaxed slabs, with the film still strained.", "shortest_distance_across_A": "The shortest distance between an atom of the substrate and one of the film.", "interface_dipole_eV": "How far joining raises the film's levels against the substrate's, from where a common vacuum level puts them.", "standard_errors": "Rough allowances for tied endings, a field in a slab, charge in r²SCAN's bands or a semimetal's gap on the k-mesh. They aren't statistical, and leave out the method's own error."}, "search": ["the learned potential PET-MAD, with D3's dispersion, relaxed 32 placings, and has a work of separation of 0.60 J/m² for this one", "InSe ends, before relaxing and in one cell of its face, in Se, In at 1.3 Å", "Cu₂S ends, before relaxing and in one cell of its face, in Cu₃, Cu₂S₄ at 1.1 Å, Cu₃ at 2.2 Å", "Cu₂S is chiral, and the search may have laid it in either hand"], "other_endings": [], "bonding": "shortest distance across 2.49 Å (Cu–Se, the film's atom first); contacts within 1.17 times their covalent radii and 0.7 Å of both atoms' shortest: Cu–Se 7.1 per nm² at 2.49–2.78 Å", "structure": {"cell_A": [[4.022, 0.0, 0.0], [0.0, 13.933, 0.0], [0.0, 0.0, 57.6]], "symbols": "Se In In Se Se In In Se Se In In Se Se In In Se Se In In Se Se In In Se Se In In Se Se In In Se Se In In Se Se In In Se Se In In Se Se In In Se Cu Cu Cu S S Cu Cu S S Cu Cu Cu Cu Cu Cu S S Cu Cu S S Cu Cu Cu Cu Cu Cu S S Cu Cu S S Cu Cu Cu Cu Cu Cu S S Cu Cu S S Cu Cu Cu Cu Cu Cu S S Cu Cu S S Cu Cu Cu Cu Cu Cu S S Cu Cu S S Cu Cu Cu Cu Cu Cu S S Cu Cu S S Cu Cu Cu", "substrate_atoms": 48, "positions_from_the_learned_potential_A": [[2.02, 3.49, 6.61], [0.0, 2.33, 7.88], [4.02, 2.32, 10.68], [4.02, 0.0, 11.95], [4.02, 2.32, 15.06], [2.01, 1.16, 16.32], [2.01, 1.16, 19.11], [4.02, 2.32, 20.38], [2.01, 1.16, 23.49], [4.02, 0.0, 24.73], [1.97, 3.5, 27.56], [2.02, 1.12, 28.81], [0.0, 6.97, 6.61], [2.02, 5.81, 7.88], [2.01, 5.81, 10.68], [2.01, 3.48, 11.95], [2.01, 5.81, 15.06], [0.0, 4.64, 16.32], [4.02, 4.64, 19.11], [2.01, 5.81, 20.38], [4.02, 4.64, 23.49], [2.01, 3.48, 24.76], [0.02, 6.92, 27.52], [3.98, 4.64, 28.87], [2.02, 10.46, 6.61], [0.0, 9.29, 7.88], [4.02, 9.29, 10.68], [4.02, 6.97, 11.95], [4.02, 9.29, 15.06], [2.01, 8.13, 16.32], [2.01, 8.13, 19.11], [4.02, 9.29, 20.38], [2.01, 8.13, 23.49], [0.0, 6.96, 24.74], [2.05, 10.43, 27.55], [2.04, 8.09, 28.82], [0.0, 0.01, 6.61], [2.02, 12.78, 7.88], [2.01, 12.77, 10.68], [2.01, 10.45, 11.95], [2.01, 12.77, 15.06], [0.0, 11.61, 16.32], [4.02, 11.61, 19.11], [2.01, 12.77, 20.38], [4.02, 11.61, 23.49], [2.01, 10.45, 24.75], [0.02, 13.91, 27.51], [0.04, 11.62, 28.84], [3.28, 13.9, 50.95], [0.42, 6.84, 50.83], [2.1, 2.94, 50.54], [1.78, 12.28, 50.99], [3.83, 8.94, 50.91], [1.84, 10.0, 50.62], [0.1, 4.42, 50.14], [0.09, 1.94, 50.54], [2.1, 5.41, 50.82], [3.74, 11.75, 49.78], [2.46, 7.52, 49.52], [1.27, 13.89, 49.48], [3.41, 2.49, 48.33], [0.14, 9.36, 48.72], [2.13, 4.83, 48.55], [2.02, 0.81, 47.54], [3.99, 11.33, 47.53], [2.0, 12.4, 47.49], [3.62, 6.76, 47.36], [0.12, 4.5, 47.43], [1.64, 7.94, 47.45], [0.0, 0.5, 46.53], [2.7, 9.79, 46.55], [1.35, 2.77, 46.58], [3.35, 4.86, 45.3], [0.68, 11.77, 45.33], [2.01, 7.14, 45.34], [2.03, 3.19, 44.44], [0.0, 13.72, 44.36], [2.03, 0.9, 44.37], [0.02, 9.08, 44.36], [0.02, 6.78, 44.29], [2.01, 10.19, 44.37], [0.0, 2.85, 43.38], [2.7, 12.14, 43.4], [1.35, 5.12, 43.43], [3.35, 7.21, 42.15], [0.68, 0.19, 42.18], [2.01, 9.5, 42.2], [2.03, 5.55, 41.29], [0.0, 2.14, 41.21], [2.03, 3.25, 41.22], [0.02, 11.43, 41.22], [0.02, 9.14, 41.14], [2.01, 12.54, 41.23], [0.0, 5.2, 40.24], [2.7, 0.56, 40.26], [1.35, 7.48, 40.29], [3.35, 9.56, 39.01], [0.68, 2.54, 39.04], [2.01, 11.85, 39.05], [2.03, 7.9, 38.15], [0.0, 4.49, 38.07], [2.03, 5.6, 38.08], [0.02, 13.78, 38.07], [0.02, 11.49, 38.0], [2.01, 0.96, 38.08], [0.0, 7.55, 37.09], [2.7, 2.91, 37.12], [1.35, 9.83, 37.15], [3.35, 11.91, 35.86], [0.68, 4.89, 35.89], [2.01, 0.27, 35.91], [2.13, 10.19, 35.03], [3.77, 6.77, 34.96], [1.75, 7.89, 35.17], [3.91, 2.23, 34.78], [0.03, 13.84, 34.9], [1.9, 3.28, 34.97], [0.11, 9.84, 33.96], [2.38, 5.23, 33.89], [1.36, 12.14, 34.13], [3.46, 0.58, 32.79], [0.55, 7.38, 32.9], [2.07, 2.77, 32.72], [2.14, 12.72, 32.03], [0.07, 9.33, 31.75], [2.1, 10.38, 32.1], [3.82, 4.74, 31.58], [0.06, 2.43, 31.67], [1.82, 5.78, 31.78], [0.12, 12.04, 31.29], [2.47, 7.85, 31.26], [1.41, 0.72, 31.15]], "relaxed_positions_A": [[2.02, 3.49, 6.61], [0.0, 2.33, 7.88], [4.02, 2.32, 10.68], [4.02, 0.0, 11.95], [4.02, 2.32, 15.06], [2.01, 1.16, 16.32], [2.01, 1.16, 19.11], [4.02, 2.32, 20.38], [2.01, 1.16, 23.49], [4.02, -0.0, 24.74], [1.97, 3.5, 27.56], [2.02, 1.13, 28.81], [0.0, 6.97, 6.61], [2.02, 5.81, 7.88], [2.01, 5.81, 10.68], [2.01, 3.48, 11.95], [2.01, 5.81, 15.06], [0.0, 4.64, 16.32], [4.02, 4.64, 19.11], [2.01, 5.81, 20.38], [4.02, 4.64, 23.49], [2.01, 3.48, 24.76], [0.01, 6.94, 27.54], [3.98, 4.64, 28.85], [2.02, 10.46, 6.61], [0.0, 9.29, 7.88], [4.02, 9.29, 10.68], [4.02, 6.97, 11.95], [4.02, 9.29, 15.06], [2.01, 8.13, 16.32], [2.01, 8.13, 19.11], [4.02, 9.29, 20.38], [2.01, 8.13, 23.49], [0.0, 6.97, 24.75], [2.03, 10.43, 27.56], [2.03, 8.1, 28.83], [0.0, 0.01, 6.61], [2.02, 12.78, 7.88], [2.01, 12.77, 10.68], [2.01, 10.45, 11.95], [2.01, 12.77, 15.06], [0.0, 11.61, 16.32], [4.02, 11.61, 19.11], [2.01, 12.77, 20.38], [4.02, 11.61, 23.49], [2.01, 10.45, 24.76], [0.01, 13.93, 27.52], [0.03, 11.62, 28.84], [3.28, 13.93, 50.95], [0.42, 6.86, 50.83], [2.1, 2.96, 50.54], [1.78, 12.31, 50.99], [3.83, 8.96, 50.92], [1.83, 10.03, 50.62], [0.1, 4.44, 50.14], [0.09, 1.97, 50.54], [2.1, 5.43, 50.82], [3.74, 11.78, 49.78], [2.46, 7.55, 49.52], [1.27, 13.92, 49.48], [3.41, 2.52, 48.33], [0.14, 9.38, 48.72], [2.13, 4.85, 48.55], [2.02, 0.84, 47.54], [3.99, 11.36, 47.54], [2.0, 12.42, 47.49], [3.62, 6.79, 47.36], [0.12, 4.52, 47.44], [1.64, 7.97, 47.46], [0.0, 0.52, 46.53], [2.69, 9.81, 46.55], [1.35, 2.8, 46.58], [3.35, 4.88, 45.3], [0.68, 11.79, 45.33], [2.01, 7.17, 45.35], [2.03, 3.22, 44.44], [0.0, 13.74, 44.36], [2.03, 0.92, 44.37], [0.02, 9.1, 44.37], [0.02, 6.81, 44.29], [2.01, 10.22, 44.38], [0.0, 2.88, 43.39], [2.69, 12.16, 43.41], [1.35, 5.15, 43.44], [3.35, 7.24, 42.15], [0.68, 0.21, 42.19], [2.01, 9.52, 42.2], [2.03, 5.57, 41.3], [0.0, 2.16, 41.22], [2.03, 3.27, 41.23], [0.02, 11.46, 41.22], [0.02, 9.16, 41.15], [2.01, 12.57, 41.23], [0.0, 5.23, 40.24], [2.69, 0.58, 40.26], [1.35, 7.5, 40.29], [3.35, 9.59, 39.01], [0.68, 2.56, 39.04], [2.01, 11.87, 39.06], [2.03, 7.92, 38.15], [0.0, 4.51, 38.07], [2.03, 5.63, 38.08], [0.02, 13.81, 38.08], [0.02, 11.51, 38.0], [2.01, 0.99, 38.09], [0.0, 7.58, 37.1], [2.69, 2.94, 37.12], [1.35, 9.85, 37.15], [3.35, 11.94, 35.87], [0.68, 4.91, 35.9], [2.01, 0.29, 35.91], [2.16, 10.18, 35.01], [3.71, 6.76, 34.96], [1.68, 7.9, 35.15], [3.84, 2.23, 34.83], [0.04, 13.85, 34.88], [1.84, 3.27, 34.96], [0.15, 9.85, 33.93], [2.34, 5.21, 33.85], [1.39, 12.15, 34.14], [3.49, 0.62, 32.78], [0.51, 7.38, 32.92], [2.14, 2.8, 32.7], [2.17, 12.73, 32.01], [0.07, 9.32, 31.7], [2.09, 10.36, 32.09], [3.75, 4.74, 31.61], [0.11, 2.46, 31.62], [1.76, 5.78, 31.74], [0.16, 12.02, 31.32], [2.49, 7.82, 31.31], [1.47, 0.74, 31.21]], "largest_force_eV_per_A": 0.022}, "notes_on_the_results": {"warnings": ["In r²SCAN's narrower gaps the two crystals' bands overlap, so charge that passes between them may make the offsets too small."]}, "run_times": ["structure search with the learned potential PET-MAD and D3 (132 atoms): 204 s on 16 vCPUs (Intel Xeon).", "r²SCAN+rVV10 potentials and edges of a bulk crystal in our DFT code, 2 runs (4 to 12 atoms): 8 to 11 s each on 16 vCPUs (Intel Xeon).", "HSE06 band edges of a bulk crystal in our DFT code, 2 runs (4 to 12 atoms): 13 s each on 16 vCPUs (AMD EPYC).", "r²SCAN+rVV10 relaxation of a slab in our DFT code, 3 runs (48 to 132 atoms): 32 to 633 s each on 16 vCPUs (AMD EPYC).", "r²SCAN+rVV10 single point of a slab in our DFT code, 3 runs (48 to 132 atoms): 34 to 255 s each on 16 vCPUs (AMD EPYC)."]}